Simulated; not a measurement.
{"series": "Ordered monolayers: R–PO(OH)₂ → RPO₃H* + ½ H₂; bare Al(111); 3.63 molecules per nm²", "what_changes": "the tail", "about": "These values are gathered from the members' own records, and the series may have further members that aren't given here. A pair of members is compared in the methods that have both. The methods disagree on it if two put it in opposite orders, each by more than any stated margin, and it's otherwise too close to tell if one is within that margin. Signs are counted likewise. A percentage is null where the mean size is within the margin. Agreement between methods doesn't show that they're right.", "quantities": [{"quantity": "the energy of the equation, per molecule, in eV", "methods_and_checks": ["Plane-wave PAW DFT in VASP 6.6.1, at 0 K with no vibrations. rev-vdW-DF2 relaxed the structures, and r²SCAN+rVV10, optB88-vdW and BEEF-vdW are single points on those. This slab is thin: in single points with six more planes, three layers bound 0.05 to 0.14 eV (3 to 4%) more weakly, and their changes of work function were up to 0.1 eV (8%) more negative. These calculations missed our marks against measured monolayers, as their changes of work function are off by 69 to 87%, mostly too negative, and their energies are unchecked. A second, harder search of 55 random layers found a packing over 0.1 eV lower for 3 of them, by up to 0.3 eV (16%). It moved their changes of work function, which depend strongly on the packing, by about 0.14 eV (12%) on average, and by up to 1.6 eV."], "members": [{"member": "R = ethyl", "rev-vdW-DF2": -2.65, "r²SCAN+rVV10": -2.66, "optB88-vdW": -2.88, "BEEF-vdW": -2.36}, {"member": "R = butyl", "rev-vdW-DF2": -2.76, "r²SCAN+rVV10": -2.75, "optB88-vdW": -3.05, "BEEF-vdW": -2.44}, {"member": "R = 1H,1H,2H,2H-perfluorohexyl", "rev-vdW-DF2": -2.93, "r²SCAN+rVV10": -3.05, "optB88-vdW": -3.39, "BEEF-vdW": -2.76}, {"member": "R = pentafluorophenyl", "rev-vdW-DF2": -2.81, "r²SCAN+rVV10": -2.87, "optB88-vdW": -3.19, "BEEF-vdW": -2.57}, {"member": "R = phenyl", "rev-vdW-DF2": -2.85, "r²SCAN+rVV10": -2.85, "optB88-vdW": -3.14, "BEEF-vdW": -2.56}, {"member": "R = benzyl", "rev-vdW-DF2": -2.83, "r²SCAN+rVV10": -2.84, "optB88-vdW": -3.15, "BEEF-vdW": -2.49}, {"member": "R = octyl", "rev-vdW-DF2": -3.1, "r²SCAN+rVV10": -3.1, "optB88-vdW": -3.53, "BEEF-vdW": -2.71}, {"member": "R = 1H,1H,2H,2H-perfluorodecyl", "rev-vdW-DF2": -2.99, "r²SCAN+rVV10": -3.27, "optB88-vdW": -3.69, "BEEF-vdW": -2.9}, {"member": "R = 11-aminoundecyl", "rev-vdW-DF2": -3.44, "r²SCAN+rVV10": -3.44, "optB88-vdW": -4.0, "BEEF-vdW": -2.97}, {"member": "R = 11-hydroxyundecyl", "rev-vdW-DF2": -3.42, "r²SCAN+rVV10": -3.43, "optB88-vdW": -3.98, "BEEF-vdW": -2.96}, {"member": "R = undec-10-enyl", "rev-vdW-DF2": -3.33, "r²SCAN+rVV10": -3.34, "optB88-vdW": -3.86, "BEEF-vdW": -2.88}, {"member": "R = undecyl", "rev-vdW-DF2": -3.34, "r²SCAN+rVV10": -3.32, "optB88-vdW": -3.87, "BEEF-vdW": -2.99}, {"member": "R = 12,12,12-trifluorododecyl", "rev-vdW-DF2": -3.48, "r²SCAN+rVV10": -3.49, "optB88-vdW": -4.09, "BEEF-vdW": -3.05}, {"member": "R = biphenyl-4-yl", "rev-vdW-DF2": -3.15, "r²SCAN+rVV10": -3.16, "optB88-vdW": -3.57, "BEEF-vdW": -2.81}, {"member": "R = dodecyl", "rev-vdW-DF2": -3.45, "r²SCAN+rVV10": -3.44, "optB88-vdW": -4.02, "BEEF-vdW": -2.98}, {"member": "R = octadecyl", "rev-vdW-DF2": -3.96, "r²SCAN+rVV10": -3.95, "optB88-vdW": -4.75, "BEEF-vdW": -3.35}], "agreement": {"margin": 0.1, "all methods": {"on_each_member's_sign": {"agree": 16, "disagree": 0}, "on_each_pair's_order": {"agree": 85, "disagree": 2, "too_close_to_tell": 33}}, "r²SCAN+rVV10 against rev-vdW-DF2": {"on_each_member's_sign": {"agree": 16, "disagree": 0}, "on_each_pair's_order": {"agree": 92, "disagree": 2, "too_close_to_tell": 26}, "mean_difference": -0.0294, "mean_absolute_difference_as_percent_of_the_mean_size": 1.1, "mean_absolute_difference_in_changes_between_members_as_percent_of_their_mean_size": 15.0}, "optB88-vdW against rev-vdW-DF2": {"on_each_member's_sign": {"agree": 16, "disagree": 0}, "on_each_pair's_order": {"agree": 98, "disagree": 2, "too_close_to_tell": 20}, "mean_difference": -0.479, "mean_absolute_difference_as_percent_of_the_mean_size": 15.2, "mean_absolute_difference_in_changes_between_members_as_percent_of_their_mean_size": 44.9}, "BEEF-vdW against rev-vdW-DF2": {"on_each_member's_sign": {"agree": 16, "disagree": 0}, "on_each_pair's_order": {"agree": 85, "disagree": 1, "too_close_to_tell": 34}, "mean_difference": 0.357, "mean_absolute_difference_as_percent_of_the_mean_size": 11.3, "mean_absolute_difference_in_changes_between_members_as_percent_of_their_mean_size": 36.2}}}, {"quantity": "the change of work function, in eV", "methods_and_checks": ["Plane-wave PAW DFT in VASP 6.6.1, at 0 K with no vibrations. rev-vdW-DF2 relaxed the structures, and r²SCAN+rVV10, optB88-vdW and BEEF-vdW are single points on those. This slab is thin: in single points with six more planes, three layers bound 0.05 to 0.14 eV (3 to 4%) more weakly, and their changes of work function were up to 0.1 eV (8%) more negative. These calculations missed our marks against measured monolayers, as their changes of work function are off by 69 to 87%, mostly too negative, and their energies are unchecked. A second, harder search of 55 random layers found a packing over 0.1 eV lower for 3 of them, by up to 0.3 eV (16%). It moved their changes of work function, which depend strongly on the packing, by about 0.14 eV (12%) on average, and by up to 1.6 eV."], "members": [{"member": "R = ethyl", "rev-vdW-DF2": -1.66, "r²SCAN+rVV10": -1.77, "optB88-vdW": -1.63, "BEEF-vdW": -1.58}, {"member": "R = butyl", "rev-vdW-DF2": -1.71, "r²SCAN+rVV10": -1.81, "optB88-vdW": -1.69, "BEEF-vdW": -1.64}, {"member": "R = 1H,1H,2H,2H-perfluorohexyl", "rev-vdW-DF2": -0.05, "r²SCAN+rVV10": -0.15, "optB88-vdW": -0.02, "BEEF-vdW": 0.03}, {"member": "R = pentafluorophenyl", "rev-vdW-DF2": -0.22, "r²SCAN+rVV10": -0.4, "optB88-vdW": -0.16, "BEEF-vdW": -0.13}, {"member": "R = phenyl", "rev-vdW-DF2": -1.77, "r²SCAN+rVV10": -1.89, "optB88-vdW": -1.73, "BEEF-vdW": -1.69}, {"member": "R = benzyl", "rev-vdW-DF2": -1.48, "r²SCAN+rVV10": -1.58, "optB88-vdW": -1.46, "BEEF-vdW": -1.42}, {"member": "R = octyl", "rev-vdW-DF2": -1.71, "r²SCAN+rVV10": -1.81, "optB88-vdW": -1.68, "BEEF-vdW": -1.64}, {"member": "R = 1H,1H,2H,2H-perfluorodecyl", "rev-vdW-DF2": 0.5, "r²SCAN+rVV10": 0.41, "optB88-vdW": 0.54, "BEEF-vdW": 0.59}, {"member": "R = 11-aminoundecyl", "rev-vdW-DF2": -2.33, "r²SCAN+rVV10": -2.44, "optB88-vdW": -2.3, "BEEF-vdW": -2.25}, {"member": "R = 11-hydroxyundecyl", "rev-vdW-DF2": -0.84, "r²SCAN+rVV10": -0.93, "optB88-vdW": -0.8, "BEEF-vdW": -0.77}, {"member": "R = undec-10-enyl", "rev-vdW-DF2": -1.52, "r²SCAN+rVV10": -1.6, "optB88-vdW": -1.48, "BEEF-vdW": -1.44}, {"member": "R = undecyl", "rev-vdW-DF2": -1.55, "r²SCAN+rVV10": -1.66, "optB88-vdW": -1.52, "BEEF-vdW": -1.48}, {"member": "R = 12,12,12-trifluorododecyl", "rev-vdW-DF2": -0.87, "r²SCAN+rVV10": -0.95, "optB88-vdW": -0.83, "BEEF-vdW": -0.79}, {"member": "R = biphenyl-4-yl", "rev-vdW-DF2": -1.68, "r²SCAN+rVV10": -1.85, "optB88-vdW": -1.63, "BEEF-vdW": -1.63}, {"member": "R = dodecyl", "rev-vdW-DF2": -1.7, "r²SCAN+rVV10": -1.8, "optB88-vdW": -1.66, "BEEF-vdW": -1.63}, {"member": "R = octadecyl", "rev-vdW-DF2": -1.68, "r²SCAN+rVV10": -1.77, "optB88-vdW": -1.65, "BEEF-vdW": -1.61}], "agreement": {"margin": 0.3, "all methods": {"on_each_member's_sign": {"agree": 14, "disagree": 0, "too_close_to_tell": 2}, "on_each_pair's_order": {"agree": 73, "disagree": 0, "too_close_to_tell": 47}}, "r²SCAN+rVV10 against rev-vdW-DF2": {"on_each_member's_sign": {"agree": 14, "disagree": 0, "too_close_to_tell": 2}, "on_each_pair's_order": {"agree": 73, "disagree": 0, "too_close_to_tell": 47}, "mean_difference": -0.108, "mean_absolute_difference_as_percent_of_the_mean_size": 8.1, "mean_absolute_difference_in_changes_between_members_as_percent_of_their_mean_size": 3.5}, "optB88-vdW against rev-vdW-DF2": {"on_each_member's_sign": {"agree": 14, "disagree": 0, "too_close_to_tell": 2}, "on_each_pair's_order": {"agree": 73, "disagree": 0, "too_close_to_tell": 47}, "mean_difference": 0.0356, "mean_absolute_difference_as_percent_of_the_mean_size": 2.7, "mean_absolute_difference_in_changes_between_members_as_percent_of_their_mean_size": 1.4}, "BEEF-vdW against rev-vdW-DF2": {"on_each_member's_sign": {"agree": 14, "disagree": 0, "too_close_to_tell": 2}, "on_each_pair's_order": {"agree": 73, "disagree": 0, "too_close_to_tell": 47}, "mean_difference": 0.0744, "mean_absolute_difference_as_percent_of_the_mean_size": 5.6, "mean_absolute_difference_in_changes_between_members_as_percent_of_their_mean_size": 1.4}}}]}